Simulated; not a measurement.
{"property": "migration barrier, by several methods", "host": "InP", "host_structure": "zinc-blende", "defect": "interstitial V", "charge": 2, "unpaired_electrons": 3, "definition": "The highest point of the lowest path that was found on which the guest can travel without end in at least one direction, counted from the defect's lowest form (a form is a relaxed local minimum), at a fixed charge and spin. As for diffusion in equilibrium, the path needn't pass through that form, though a guest that starts there has to get out of it first. The guest may take a host atom's site while that atom stays beside it (within 3.3 Å for the lowest form, unless the path has a lower one, and about 4.7 Å on the way, or 0.3 Å more in the larger cell). It leaves out the energy to form the defect, and any trapping at others. That path is r²SCAN's, for travel in all three dimensions. A rough first look in r²SCAN tried the charges +4, +3, +2, +1 and 0. This one was taken as the lowest of those over part of the gap. It needn't be the stable one at a given Fermi level.", "in_every_method": "The structures are r²SCAN's, in fixed supercells on the host's r²SCAN lattice, and the other methods' values are at those. A method shares the doubts of those that it builds on. There is no zero-point, thermal or spin–orbit term, and the two functionals have no added dispersion term. The number of unpaired electrons is held. A charged cell has a uniform background, and no correction, which would nearly cancel in a barrier.", "check_against_measurements": "The measured barriers were of guests and vacancies, mostly in silicon, all under 2.1 eV, and none of a halogen. RPA+ and CCSD(T) came no nearer than r²SCAN. The search can miss a lower form or path, which no later method would mend, and a measured barrier can include trapping or be along a harder direction.", "methods": [{"method": "r²SCAN", "program": "dft", "how": "Plane-wave PAW DFT, on the host's r²SCAN lattice, with the supercell fixed and all atoms free. Forms were relaxed from many starts and joined by climbing-image elastic bands, in r²SCAN at 420 eV, in 64 sites with 2×2×2 k-points. The search then went on from its low forms and hops in 216 sites with one mean-value k-point. In all it took 87 relaxations and 33 bands in r²SCAN. r²SCAN's barrier is from single points on the deciding structures, at 520 eV with 2×2×2 k-points. Those runs were made earlier, and aren't among the times below.", "known_error": "It missed 20 measured barriers in covalent semiconductors by 0.11 eV on average (at worst 0.75 too low).", "barrier_eV": 1.02}, {"method": "HSE06", "program": "dft", "how": "r²SCAN's value, plus the change from r²SCAN to HSE06 in self-consistent single points, in 64 sites at 520 eV with 2×2×2 k-points.", "known_error": "It missed 20 measured barriers in covalent semiconductors by 0.14 eV on average (at worst 0.76 too low).", "barrier_eV": 0.95}, {"method": "RPA+ on r²SCAN's orbitals", "program": "dft", "how": "r²SCAN's value, plus the change from r²SCAN to exact exchange with random-phase correlation and a local short-range correction, evaluated once on r²SCAN's orbitals. That is for the whole cell of 64 sites at 500 eV, without the cores' correlation, at the one k-point (½, ½, 0).", "known_error": "It missed 19 measured barriers in covalent semiconductors by 0.11 eV on average (at worst 0.78 too low). Another k-point moved its change by up to 0.24 eV in a test with a small gap, and by 0.03 or less in four others.", "barrier_eV": 0.93, "each_run_with_its_scf": ["30.1 minutes on 32 vCPUs, with 26 GiB", "28.6 minutes on 32 vCPUs, with 26 GiB"]}, {"method": "RPA+ on HSE06's orbitals", "program": "dft", "how": "HSE06's value, plus the change from HSE06 to exact exchange with random-phase correlation and a local short-range correction, evaluated once on HSE06's orbitals. That is for the whole cell of 64 sites at 500 eV, without the cores' correlation, at the one k-point (½, ½, 0).", "known_error": "It missed 20 measured barriers in covalent semiconductors by 0.11 eV on average (at worst 0.77 too low). Other k-points moved its change by up to 0.05 eV in five hops in Si and Ge.", "barrier_eV": 0.93, "each_run_with_its_scf": ["41.3 minutes on 32 vCPUs, with 39 GiB", "42.6 minutes on 32 vCPUs, with 39 GiB"]}, {"method": "CCSD(T) embedded in RPA+", "program": "dft", "how": "The value in RPA+ on HSE06's orbitals, plus the change when coupled cluster with singles, doubles and perturbative triples replaces it for 43 electrons on and around 1 V and 4 P, in the same cell and at the same k-point. It keeps about 8 to 11 virtual natural orbitals for each occupied one, with an MP2 correction for more. The rest of the crystal stays in RPA+.", "known_error": "It missed 20 measured barriers in covalent semiconductors by 0.11 eV on average (at worst 0.73 too low). A larger region or more virtual orbitals moved it by up to 0.03 eV in five simple closed-shell hops.", "barrier_eV": 1.0, "each_run_with_its_scf_and_rpa": ["89.7 minutes on 60 vCPUs, with 54 GiB", "91.2 minutes on 60 vCPUs, with 54 GiB"]}], "warnings_in_those_runs": {"correlation_precision": "With these settings, the correlated method runs partly below double precision."}, "structures": {"about": "r²SCAN's places in the smaller cell, in Å, of the atoms near the change, at the minimum and then at the saddle, where like atoms are paired by nearness. The saddle needn't lie beside the minimum, so the arrows needn't show a single hop, and an atom's periodic image may be nearer to the guest than the place that is shown. A star marks CCSD(T)'s region.", "unit_cell_ang": [[5.907, 0.0, 0.0], [0.0, 5.907, 0.0], [0.0, 0.0, 5.907]], "supercell_ang": [[0.0, 0.0, 11.814], [11.814, 0.0, 0.0], [0.0, 11.814, 0.0]], "atoms": ["V* 0.00 0.00 0.00 → 0.79 0.84 -0.79", "P* -1.48 1.47 -1.44 → -1.45 1.49 -1.44", "P* 1.41 -1.42 -1.41 → 1.44 -1.41 -1.44", "P* 1.44 1.47 1.48 → 1.44 1.48 1.45", "P* -1.47 -1.44 1.47 → -1.50 -1.46 1.50", "In 3.09 0.05 0.06 → 3.26 -0.07 0.12", "In -0.05 0.05 -3.09 → -0.12 -0.07 -3.27", "In -0.02 3.10 0.02 → -0.12 3.31 0.12", "In -0.05 -3.09 0.05 → -0.04 -2.94 0.04", "In -3.11 0.02 0.01 → -2.97 0.01 0.03", "In -0.01 0.02 3.11 → -0.04 0.01 2.98"]}, "run_times": ["r²SCAN single point, in the DFT code, 2 runs (65 atoms): 72 to 93 s each on 16 vCPUs (AMD EPYC).", "HSE06 single point, in the DFT code, 2 runs (65 atoms): 500 to 591 s each on 16 vCPUs (AMD EPYC).", "HSE06 single point, in the DFT code (65 atoms): 262 s on 60 vCPUs (Intel Xeon).", "RPA+ single point on r²SCAN's orbitals, in the DFT code, 2 runs (65 atoms): 1,721 to 1,804 s each on 32 vCPUs (AMD EPYC).", "RPA+ single point on HSE06's orbitals, in the DFT code, 2 runs (65 atoms): 2,481 to 2,555 s each on 32 vCPUs (AMD EPYC).", "CCSD(T) within RPA+ single point on HSE06's orbitals, in the DFT code, with no result, 2 runs (65 atoms): 3,501 to 3,735 s each on 32 vCPUs (AMD EPYC).", "CCSD(T) within RPA+ single point on HSE06's orbitals, in the DFT code, 2 runs (65 atoms): 5,380 to 5,475 s each on 60 vCPUs (Intel Xeon)."]}